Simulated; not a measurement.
{"property": "cleavage", "host": "La2O3", "host_structure": "A-type", "plane": "(1 0 -1 1)", "series": ["The cleavage of A-type La2O3", "The cleavage of A-type crystals on (1 0 -1 1)"], "definition": "The work of separation is the energy to part the crystal at a cut, per unit area, and so is the sum of the two new faces' energies. The rigid one moves the two sides apart with no atom relaxed, and the traction is its slope with the opening. The cut is the one with the lowest relaxed work that was found in the plane's own cell, and the lowest work also counts any wider cell that was searched. Griffith's toughness is the stress intensity at which a sharp mode-I crack on this plane releases the lowest work, by anisotropic elasticity in plane strain. It is given as a range over the directions of the crack's front. It leaves out lattice trapping and plastic flow, so a ductile metal's real toughness is far higher. The z axis is the plane's normal, so a slab's upper face is (1 0 -1 1).", "method": "r²SCAN in VASP 6.6.1 (a patched build), on 30 atoms that are 17.9 Å thick, in a cell of 3.93 × 7.28 Å at 74°, with about 12.5 Å of vacuum once they're apart. The learned potential PET-MAD ranked 10 cuts of the plane's own cell, and searched the lowest for other forms, in 80 relaxations from shakes and bursts of heat. It searched 2 doubled cells likewise, for reconstructions and stepped cuts, in 1873 more. r²SCAN then relaxed the starts that are listed, and every value and structure here is DFT's. No atom was added or removed, and a reconstruction of a longer period would be missed. Forms in which N or O pairs as in a molecule were left out, where there was any other. Proposed forms in which a layer peels off were left out, since in a metastable crystal they begin another phase. So were clean faces on which the search's heat or hard shakes had put an atom on another element's site, or sunk one metal below another, which takes diffusion. The slab's middle, with 8 of its atoms, was held as in the crystal. The rest was relaxed on 7 k-points, and the energy is on 20 k-points, with Gaussian smearing of 0.07 eV and, where its faces differ, a dipole correction. A relaxation had that only if the slab has a gap and its two vacuum levels differ by over 1 eV. The closed cell has the same points in the plane, and its cut was opened by lengthening its third vector. All values are from plane waves to 600 eV and the PAW datasets La_GW and O_GW_new. Stresses were corrected for the basis's Pulay stress. Moments, parallel on each face, were tried on the atoms that lose bonds, in the rigid cut and in any low slab with a gap under 0.6 eV. A magnetic state is given if it's over 4 meV lower, so where moments are just setting in, a traction can be too high by a few per cent of the peak. PBEsol and r²SCAN+rVV10 repeated the key energies, and the traction at r²SCAN's peak, as single points on its structures, strained to their own lattices, but for r²SCAN+rVV10, which is on r²SCAN's. HSE06 repeated the relaxed work on the unstrained structures and 8 k-points, with r²SCAN's change to the finer mesh added. The other functionals had the starting moments of r²SCAN's magnetic states, and tried no others. Bader's charges are from critic2. Neighbours are listed out to 2.88 Å, or to 1.22 times the nearest one's distance if that is more, and gaps are those on the k-mesh. There is no spin–orbit coupling, zero-point motion or temperature.", "known_errors": "On the cases calculated so far, the main method missed its check against published measurements, most of them taken from abstracts or at second hand: Griffith's toughness was off by 31% (0.18 MPa√m) at the median of 37 measured planes of brittle crystals, and too low in 25, and the order was right in 92% of the pairs whose measurements differ by over 30%. The plane of lowest toughness was one that is seen to cleave most readily in 36 of 47 crystals. In a sample of planes, a finer k-mesh or a thicker slab moved the work by under 1%, but by 3% where a face reconstructs deeply. Single points in a second code, our DFT code, on the same structures gave most works within 2%, and all within about 4%. With dispersion a slab still attracts its images: twice the vacuum raised such functionals' works by up to 0.013 J/m², which is 3% of a layered crystal's. A harder search of the wider cells was then added wherever a wider form competes, except in metallic elements, but such a plane may have a still lower one. The traction is that of the cut of the lowest rigid work, and on the learned potential another cut's peak is over 10% lower in 4% of planes.", "rigid_work_of_separation_J_per_m2": {"r2SCAN": 4.91, "PBEsol": 4.67, "r2SCAN+rVV10": 5.28}, "relaxed_work_of_separation_J_per_m2": {"r2SCAN": 2.6, "PBEsol": 2.46, "r2SCAN+rVV10": 2.98, "HSE06": 2.41}, "relaxed_work_of_separation_in_a_wider_cell_J_per_m2": {"r2SCAN": 2.1, "PBEsol": 2.04, "r2SCAN+rVV10": 2.47, "HSE06": 1.929}, "agreement_on_the_lowest_work": "The methods span 0.541 J/m², or 25% of their mean size.", "peak_traction_GPa": {"r2SCAN": 25.1, "PBEsol": 24.6, "r2SCAN+rVV10": 26.2}, "agreement_on_the_traction": "The methods span 1.6 GPa, or 6% of their mean size.", "opening_at_the_peak_r2SCAN_ang": 0.7, "Griffith_toughness_r2SCAN_MPa_sqrt_m": [0.5, 0.57], "stiffness_along_the_normal_r2SCAN_GPa": 249, "cut": {"bonds_broken_in_the_cell": "2 La–O of 2.36 Å, 4 La–O of 2.73 Å", "outermost_atoms": "1 La on both faces", "gap_between_its_atomic_planes_ang": 0.47, "bonds_broken_per_nm2": 21.8, "rigid_work_per_broken_bond_r2SCAN_eV": 1.41}, "perfect_crystal_r2SCAN": {"space_group": "P-3m1 (164)", "conventional_cell_to_which_the_indices_refer": {"a_ang": 3.933, "c_ang": 6.125, "gamma": 120.0}, "gap_eV": 4.23, "atoms": [{"element": "La", "neighbours_ang": "3 O at 2.365, 1 O at 2.449, 3 O at 2.726", "bader_charge_e": 2.08}, {"element": "O", "neighbours_ang": "3 La at 2.365, 1 La at 2.449", "bader_charge_e": -1.36}, {"element": "O", "neighbours_ang": "6 La at 2.726, 6 O at 3.139", "bader_charge_e": -1.44}]}, "rigid_opening_r2SCAN": {"columns": ["opening_ang", "energy_J_per_m2", "traction_GPa", "gap_eV"], "rows": ["0 | 0.0 | 0.01 | 4.26", "0.15 | 0.091 | 11.4 | 4.19", "0.3 | 0.321 | 18.8 | 4.05", "0.45 | 0.636 | 22.9 | 3.84", "0.6 | 0.997 | 24.8 | 3.6", "0.7 | 1.246 | 25.1 | 3.45", "0.8 | 1.496 | 24.9 | 3.31", "1.05 | 2.094 | 22.7 | 2.98", "1.4 | 2.814 | 18.3 | 2.57", "1.9 | 3.573 | 12.3 | 1.87", "2.6 | 4.213 | 6.54 | 1.04", "3.6 | 4.636 | 2.54 | 0.28", "apart | 4.914 | – | 0.08"]}, "starts_on_the_coarser_mesh_r2SCAN": [{"start": "the rigid cut", "work_J_per_m2": 2.6, "ended": "as the one given"}, {"start": "the rigid cut", "cut": {"bonds_broken_in_the_cell": "4 La–O of 2.36 Å, 2 La–O of 2.45 Å, 2 La–O of 2.73 Å", "outermost_atoms": "1 La on both faces", "shape": "the sides interlock by 0.47 Å"}, "work_J_per_m2": 3.92}, {"start": "the potential's lowest", "cut": {"bonds_broken_in_the_cell": "4 La–O of 2.36 Å, 2 La–O of 2.45 Å, 2 La–O of 2.73 Å", "outermost_atoms": "1 La on both faces", "shape": "the sides interlock by 0.47 Å"}, "work_J_per_m2": 2.93}, {"start": "a shake of the best", "work_J_per_m2": 2.6}, {"start": "the potential's lowest", "cells": 2, "cut": "another, which is stepped", "work_J_per_m2": 2.1, "ended": "as the one given"}, {"start": "the potential's lowest", "cells": 2, "work_J_per_m2": 2.37}, {"start": "a shake of the best", "cells": 2, "cut": "another, which is stepped", "work_J_per_m2": 2.1, "ended": "before it had converged"}], "relaxed_slab_r2SCAN": {"slab_gap_eV": 1.61, "ionisation_energy_of_the_highest_filled_level_which_may_be_a_surface_state_eV": 2.33, "outermost_atoms_of_either_face": [{"element": "La", "depth_ang": 0.0, "moved_outwards_ang": -0.3, "moved_sideways_ang": 0.52, "neighbours_ang": "2 O at 2.193, 1 O at 2.269, 1 O at 2.282", "bader_charge_e": 1.92}, {"element": "O", "depth_ang": 0.75, "moved_outwards_ang": 0.14, "moved_sideways_ang": 0.51, "neighbours_ang": "1 La at 2.282, 2 La at 2.363, 2 O at 2.739", "bader_charge_e": -1.35}, {"element": "O", "depth_ang": 0.94, "moved_outwards_ang": 0.08, "moved_sideways_ang": 0.29, "neighbours_ang": "2 La at 2.193, 1 La at 2.440, 1 La at 2.559, 2 O at 2.739", "bader_charge_e": -1.32}, {"element": "O", "depth_ang": 1.31, "moved_outwards_ang": -0.36, "moved_sideways_ang": 0.05, "neighbours_ang": "1 La at 2.269, 2 La at 2.547, 1 La at 2.651", "bader_charge_e": -1.37}, {"element": "La", "depth_ang": 1.98, "moved_outwards_ang": 0.22, "moved_sideways_ang": 0.1, "neighbours_ang": "2 O at 2.363, 1 O at 2.373, 1 O at 2.559, 1 O at 2.651, 2 O at 2.842", "bader_charge_e": 2.11}], "structure": {"cell_ang": [[3.933, 0.0, 0.0], [1.967, 7.008, 0.0], [0.0, 0.0, 29.9]], "atoms_ang": ["La -1.967 -0.244 6.549", "O -1.967 -2.399 7.299", "O 1.967 1.609 7.857", "O 0.000 -0.502 7.486", "La 0.000 -2.836 8.534", "La 0.000 1.044 9.374", "O 0.000 -1.281 10.326", "O 3.933 3.298 10.390", "O 1.967 0.845 10.679", "La 1.967 -1.281 11.692", "La 1.967 2.572 12.232", "O 1.967 0.404 13.394", "O 5.900 4.966 13.455", "O 3.933 2.520 13.516", "La 3.933 0.380 14.707", "La 3.933 4.200 15.180", "O 3.933 2.060 16.371", "O 7.866 6.622 16.432", "O 5.900 4.175 16.493", "La 5.900 2.008 17.655", "La 5.900 5.860 18.195", "O 5.900 3.735 19.208", "O 9.833 8.290 19.497", "O 7.866 5.861 19.561", "La 7.866 3.536 20.513", "La 7.866 7.416 21.353", "O 7.866 5.081 22.401", "O 11.799 9.978 22.030", "O 9.833 6.979 22.588", "La 9.833 4.824 23.338"]}}, "slab_in_the_wider_cell_r2SCAN": {"cell": "3.93 × 14.02 Å", "sort": "a stepped cut, which shares the atoms otherwise between the sides", "slab_gap_eV": 3.74, "ionisation_energy_of_the_highest_filled_level_which_may_be_a_surface_state_eV": 5.31, "outermost_atoms_of_either_face": [{"element": "O", "depth_ang": 0.0, "neighbours_ang": "1 La at 2.329, 2 La at 2.355", "bader_charge_e": -1.37}, {"element": "O", "depth_ang": 0.1, "neighbours_ang": "1 La at 2.223, 1 La at 2.439, 1 La at 2.465, 1 O at 2.782", "bader_charge_e": -1.37}, {"element": "O", "depth_ang": 0.18, "neighbours_ang": "2 La at 2.435, 1 La at 2.581, 1 O at 2.957", "bader_charge_e": -1.41}, {"element": "La", "depth_ang": 0.62, "neighbours_ang": "1 O at 2.223, 2 O at 2.435, 1 O at 2.481, 1 O at 2.681", "bader_charge_e": 2.04}, {"element": "La", "depth_ang": 0.83, "neighbours_ang": "1 O at 2.298, 1 O at 2.329, 1 O at 2.409, 1 O at 2.459, 1 O at 2.581", "bader_charge_e": 2.07}], "structure": {"cell_ang": [[3.933, 0.0, 0.0], [0.0, 14.017, 0.0], [0.0, 0.0, 30.5]], "atoms_ang": ["La -0.161 -3.291 7.817", "La 2.176 4.370 7.486", "La -3.918 1.222 8.042", "La -2.150 7.672 7.692", "O -2.124 -4.168 6.863", "O 0.207 5.735 7.038", "O -1.935 2.216 6.966", "O -1.975 10.606 9.678", "O -1.978 0.942 9.439", "O -0.087 8.440 8.787", "La -2.001 -1.188 10.411", "La 0.026 5.684 10.549", "La -5.895 2.560 11.057", "La -3.939 9.618 11.068", "O -3.965 -1.154 8.809", "O -1.933 5.965 9.378", "O -3.977 3.393 9.302", "O -3.935 11.941 12.170", "O -3.933 2.529 12.340", "O -1.968 9.479 12.417", "La -3.932 0.381 13.517", "La -1.966 7.389 13.517", "La -7.865 4.201 13.991", "La -5.899 11.209 13.991", "O -5.899 0.413 12.240", "O -3.931 7.408 12.115", "O -5.899 4.954 12.282", "O -5.899 13.631 15.242", "O -5.899 4.176 15.303", "O -3.932 11.185 15.303", "La -5.899 2.036 16.494", "La -3.932 9.044 16.494", "La -9.832 5.856 16.967", "La -7.865 12.865 16.967", "O -7.865 2.061 15.181", "O -5.899 9.069 15.181", "O -7.865 6.623 15.242", "O -7.865 15.299 18.202", "O -7.865 5.824 18.244", "O -5.901 12.846 18.369", "La -7.869 3.677 19.427", "La -5.892 10.635 19.416", "La -11.763 7.426 20.073", "La -9.857 14.570 19.935", "O -9.832 3.708 18.144", "O -7.863 10.774 18.068", "O -9.829 8.313 18.314", "O -9.787 16.861 21.182", "O -9.799 7.391 21.675", "O -7.898 14.289 21.106", "La -9.847 5.015 22.442", "La -7.681 12.581 22.792", "La -13.603 9.528 22.667", "La -12.007 15.883 22.998", "O -11.786 5.295 21.045", "O -9.744 11.813 21.698", "O -11.789 9.648 20.806", "O -11.829 18.037 23.518", "O -11.640 10.405 23.621", "O -10.038 14.519 23.446"]}}, "run_times": ["r²SCAN relaxation of the crystal, in VASP (5 atoms): 415 s on 16 vCPUs (AMD EPYC).", "a search of cuts and their faces on the learned potential PET-MAD (30 atoms): 204 s on 16 vCPUs (Intel Xeon).", "r²SCAN relaxation of a slab, in VASP, 7 runs (30 atoms): 2,059 to 6,125 s each on 16 vCPUs (AMD EPYC).", "r²SCAN relaxation of a slab, from a shake, in VASP (30 atoms): 3,316 s on 16 vCPUs (Intel Xeon).", "r²SCAN single point of a slab, in VASP, 5 runs (30 atoms): 661 to 8,376 s each on 16 vCPUs (AMD EPYC, Intel Xeon).", "r²SCAN single point of the closed cell, in VASP, 2 runs (30 atoms): 227 to 823 s each on 16 vCPUs (AMD EPYC).", "r²SCAN single point of a partly opened cut, in VASP, 11 runs (30 atoms): 540 to 3,108 s each on 16 vCPUs (AMD EPYC, Intel Xeon).", "PBEsol relaxation of the crystal, in VASP (5 atoms): 121 s on 16 vCPUs (AMD EPYC).", "PBEsol single point of the closed cell, in VASP (30 atoms): 559 s on 16 vCPUs (AMD EPYC).", "PBEsol single point of a slab, in VASP, 2 runs (30 atoms): 2,196 to 2,300 s each on 16 vCPUs (AMD EPYC).", "PBEsol single point of a partly opened cut, in VASP (30 atoms): 2,135 s on 16 vCPUs (Intel Xeon).", "r²SCAN+rVV10 single point of the closed cell, in VASP (30 atoms): 743 s on 16 vCPUs (AMD EPYC).", "r²SCAN+rVV10 single point of a slab, in VASP, 2 runs (30 atoms): 1,092 to 8,459 s each on 16 vCPUs (AMD EPYC).", "r²SCAN+rVV10 single point of a partly opened cut, in VASP (30 atoms): 1,939 s on 16 vCPUs (AMD EPYC).", "HSE06 single point of the closed cell, in VASP (30 atoms): 4,873 s on 32 vCPUs (AMD EPYC).", "HSE06 single point of a slab, in VASP, 3 runs (30 to 60 atoms): 4,867 to 24,537 s each on 32 vCPUs (AMD EPYC, Intel Xeon).", "a search of faces in a wider cell on the learned potential PET-MAD, 4 runs (60 atoms): 857 to 6,098 s each on 16 vCPUs (AMD EPYC, Intel Xeon).", "r²SCAN relaxation of a slab, in VASP, 8 runs (60 atoms): 6,085 to 21,081 s each on 32 vCPUs (AMD EPYC, Intel Xeon).", "r²SCAN relaxation of a slab, from a shake, in VASP (60 atoms): 12,897 s on 32 vCPUs (Intel Xeon).", "r²SCAN single point of a slab, in VASP, 4 runs (60 atoms): 2,518 to 12,860 s each on 32 vCPUs (AMD EPYC, Intel Xeon).", "PBEsol single point of a slab, in VASP, 2 runs (60 atoms): 2,185 to 7,017 s each on 32 vCPUs (AMD EPYC, Intel Xeon).", "r²SCAN+rVV10 single point of a slab, in VASP, 2 runs (60 atoms): 4,198 to 16,192 s each on 32 vCPUs (AMD EPYC, Intel Xeon).", "r²SCAN phonons and stiffness of the unstrained crystal, in VASP (20 atoms): 1,682 s on 32 vCPUs (AMD EPYC)."]}